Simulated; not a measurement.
{"material": "Fm-3m HfO₂(111) on F-43m BP(110)", "family": "junctions of semiconductors and insulators", "design": {"substrate": "BP", "film": "HfO2 Fm-3m", "fit": 1}, "method": "One abrupt interface between two stoichiometric slabs in vacuum, at 0 K, with the film strained to the substrate. Indices are on the axes of each space group's standard setting. Each crystal was relaxed beforehand in r²SCAN+rVV10 in VASP. The learned potential PET-MAD ranked its faces and endings, and with D3 chose the arrangement, and but for magnetic metals and some other magnets set the film's thinning and inner displacements and each slab's far face, which DFT holds as they are. r²SCAN+rVV10 in our DFT code (PAW, 480 eV, dipole correction) relaxed up to 6 Å on each side of the interface, and the same atoms of each slab alone, for up to three pairs of endings. The values are those of the pair with the highest work of separation less the cost of its two cuts, which is the potential's less what the bare slabs gain in DFT. Band edges are those of the unstrained bulk crystals in HSE06, plus any spin–orbit shift from r²SCAN in VASP, lined up by the atoms' potentials in each slab's middle, and followed to the interface along any field there.", "check_against_measurements": {"summary": "The valence offsets were compared with published measurements on 103 pairs, whatever face was measured, and the conduction offsets on 40, many of them derived from measured gaps. They were 0.91 and 0.93 eV off (root mean square). Half of the valence offsets were within 0.38 eV, but 19 missed by over 1 eV, and the worst by 3.9 eV. Sorted afterwards, those with a face that is said to be made neutral by a partly filled plane, or with a warning of a field, did no better than predicting no change, and those with a gap of over 6 eV were about 1.2 eV off. The work and the dipole are unchecked. About a fifth of the library was added after this comparison: most of its magnets, ordered alloys and semimetals, every crystal of over 24 atoms, and those with Pr, Nd or a noble gas.", "properties": {"valence offset": {"bar": "missed, with a mean error in a change of 0.92 eV, against a bar of 0.35 and 1.76 for predicting no change", "least_change_taken_as_resolved": "0.95 eV"}, "conduction offset": {"bar": "missed, with a mean error in a change of 0.70 eV, against a bar of 0.35 and 1.42 for predicting no change", "least_change_taken_as_resolved": "0.95 eV"}}}, "known_limit": "Our DFT code often warns that a k-mesh, which is shifted off Γ, lacks the crystal's symmetry. For 107 bulk crystals with that warning, the HSE06 gaps were within 0.1 eV of VASP's. Its effect on the slabs is untested.", "warnings": ["Nothing tests how far the two crystals would react in time, or whether this interface could be grown. Other faces, endings or oxygen contents can give very different values."], "caution": "Some of these results are doubtful; see the notes after them.", "substrate": {"formula": "BP", "space_group": "F-43m", "lattice_lengths_A": [4.527, 4.527, 4.527], "face": "(110)", "cells_in_the_ending": 1, "outer_planes_before_relaxing": "BP, BP at 1.6 Å", "on_the_relaxed_bare_face": "each element's outermost atom lies at a depth of 0.0 Å for P and 0.5 Å for B", "hse06_gap_eV": 1.95, "r2scan_rvv10_gap_without_spin_orbit_coupling_eV": 1.38, "spin_orbit_coupling_included": false, "bare_ionisation_energy_eV": 6.09, "bare_electron_affinity_eV": 4.14}, "film": {"formula": "HfO2", "space_group": "Fm-3m", "lattice_lengths_A": [5.038, 5.038, 5.038], "face": "(111)", "cells_in_the_ending": 1, "outer_planes_before_relaxing": "O, Hf at 0.7 Å, O at 1.5 Å, O at 2.9 Å", "on_the_relaxed_bare_face": "each element's outermost atom lies at a depth of 0.0 Å for O and 0.8 Å for Hf", "note": "The lattice lengths are the unstrained crystal's, and the bare levels the strained film's.", "hse06_gap_eV": 5.43, "r2scan_rvv10_gap_without_spin_orbit_coupling_eV": 4.29, "spin_orbit_coupling_included": true, "bare_ionisation_energy_eV": 7.72, "bare_electron_affinity_eV": 2.29}, "fit": "5 cells of HfO₂(111) on 4 of BP(110), with [1-21] along [1-10], in 58.0 Å² and 217 atoms; the film is strained by +3.8% and +1.7% in the plane and −2.9% along its normal", "values": {"valence_offset_eV": -2.84, "conduction_offset_eV": 0.65, "work_of_separation_J_per_m2": 1.96, "shortest_distance_across_A": 1.44, "interface_dipole_eV": -1.2, "alignment": "straddling (type I), with the lower conduction edge in BP and the higher valence edge in BP"}, "standard_errors": {}, "definitions": {"valence_offset_eV": "The film's valence edge less the substrate's.", "conduction_offset_eV": "The film's conduction edge less the substrate's.", "work_of_separation_J_per_m2": "The energy to part the interface into two relaxed slabs, with the film still strained.", "shortest_distance_across_A": "The shortest distance between an atom of the substrate and one of the film.", "interface_dipole_eV": "How far joining raises the film's levels against the substrate's, from where a common vacuum level puts them."}, "search": ["the learned potential PET-MAD, with D3's dispersion, relaxed 32 placings, and has a work of separation of 1.96 J/m² for this one", "BP ends, before relaxing and in one cell of its face, in BP, BP at 1.6 Å", "HfO₂ ends, before relaxing and in one cell of its face, in O, Hf at 0.7 Å, O at 1.5 Å, O at 2.9 Å"], "other_endings": [], "bonding": "shortest distance across 1.44 Å (O–B, the film's atom first); contacts within 1.17 times their covalent radii and 0.7 Å of both atoms' shortest: O–B 5.2 per nm² at 1.44–1.55 Å, Hf–P 8.6 per nm² at 2.68–3.26 Å", "structure": {"cell_A": [[-6.402, 0.0, 0.0], [-3.201, -9.054, 0.0], [0.0, 0.0, 56.0]], "symbols": "B P B P B P B P B P B P B P B P B P B P B P B P B P B P B P B P B P B P B P B P B P B P B P B P B P B P B P B P B P B P B P B P B P B P B P B P B P B P B P B P B P B P B P B P B P B P B P B P B P B P B P B P B P B P B P B P O Hf O O Hf O O Hf O O Hf O O Hf O O Hf O O Hf O O Hf O O Hf O O Hf O O Hf O O Hf O O Hf O O Hf O O Hf O O Hf O O Hf O O Hf O O Hf O O Hf O O Hf O O Hf O O Hf O O Hf O O Hf O O Hf O O Hf O O Hf O O Hf O O Hf O O Hf O O Hf O O Hf O O Hf O O Hf O", "substrate_atoms": 112, "positions_from_the_learned_potential_A": [[-4.8, -2.5, 7.87], [-6.4, -3.44, 7.4], [-6.4, -4.52, 9.12], [-4.8, -1.1, 9.14], [-4.8, -2.26, 10.75], [-6.4, -3.4, 10.74], [-6.4, -4.53, 12.35], [-4.8, -1.13, 12.35], [-4.8, -2.26, 13.95], [-6.4, -3.4, 13.95], [-6.4, -4.53, 15.55], [-4.8, -1.13, 15.55], [-4.8, -2.26, 17.15], [-6.4, -3.4, 17.15], [-6.4, -4.53, 18.75], [-4.8, -1.13, 18.75], [-4.8, -2.26, 20.35], [-6.4, -3.4, 20.35], [-6.4, -4.53, 21.95], [-4.8, -1.13, 21.95], [-4.8, -2.26, 23.55], [-6.4, -3.39, 23.54], [-6.4, -4.53, 25.14], [-4.81, -1.13, 25.16], [-4.79, -2.25, 26.78], [-6.41, -3.35, 26.73], [-6.41, -4.74, 28.01], [-4.76, -1.13, 28.37], [-1.6, -2.5, 7.87], [-3.2, -3.44, 7.4], [-3.2, -4.52, 9.12], [-1.6, -1.1, 9.14], [-1.6, -2.26, 10.75], [-3.2, -3.4, 10.74], [-3.2, -4.53, 12.35], [-1.6, -1.13, 12.35], [-1.6, -2.26, 13.95], [-3.2, -3.4, 13.95], [-3.2, -4.53, 15.55], [-1.6, -1.13, 15.55], [-1.6, -2.26, 17.15], [-3.2, -3.4, 17.15], [-3.2, -4.53, 18.75], [-1.6, -1.13, 18.75], [-1.6, -2.26, 20.35], [-3.2, -3.4, 20.35], [-3.2, -4.53, 21.95], [-1.6, -1.13, 21.95], [-1.6, -2.26, 23.55], [-3.2, -3.39, 23.55], [-3.2, -4.52, 25.15], [-1.6, -1.13, 25.15], [-1.6, -2.24, 26.75], [-3.2, -3.36, 26.74], [-3.21, -4.5, 28.31], [-1.61, -1.22, 28.4], [-4.8, -7.02, 7.87], [-6.4, -7.97, 7.4], [-6.4, -9.05, 9.12], [-4.8, -5.63, 9.14], [-4.8, -6.79, 10.75], [-6.4, -7.93, 10.74], [-3.2, 0.0, 12.35], [-4.8, -5.66, 12.35], [-4.8, -6.79, 13.95], [-6.4, -7.92, 13.95], [-3.2, 0.0, 15.55], [-4.8, -5.66, 15.55], [-4.8, -6.79, 17.15], [-6.4, -7.92, 17.15], [-3.2, 0.0, 18.75], [-4.8, -5.66, 18.75], [-4.8, -6.79, 20.35], [-6.4, -7.92, 20.35], [-3.2, 0.0, 21.95], [-4.8, -5.66, 21.95], [-4.8, -6.79, 23.55], [-6.4, -7.92, 23.54], [-3.21, -0.0, 25.13], [-4.8, -5.66, 25.14], [-4.82, -6.83, 26.71], [-6.41, -7.94, 26.7], [-6.37, -9.05, 28.31], [-4.79, -5.69, 28.31], [-8.0, -7.02, 7.87], [-3.2, -7.97, 7.4], [-3.2, -9.05, 9.12], [-8.0, -5.63, 9.14], [-8.0, -6.79, 10.75], [-3.2, -7.93, 10.74], [0.0, 0.0, 12.35], [-8.0, -5.66, 12.35], [-8.0, -6.79, 13.95], [-3.2, -7.92, 13.95], [0.0, 0.0, 15.55], [-8.0, -5.66, 15.55], [-8.0, -6.79, 17.15], [-3.2, -7.92, 17.15], [0.0, 0.0, 18.75], [-8.0, -5.66, 18.75], [-8.0, -6.79, 20.35], [-3.2, -7.92, 20.35], [0.0, 0.0, 21.95], [-8.0, -5.66, 21.95], [-8.0, -6.79, 23.55], [-3.2, -7.92, 23.56], [-3.2, -9.05, 25.18], [-8.01, -5.66, 25.15], [-8.01, -6.81, 26.75], [-3.21, -7.93, 26.8], [-6.39, -0.0, 28.44], [-8.02, -5.67, 28.37], [-7.49, -4.54, 48.6], [-5.21, -4.54, 47.84], [-6.38, -6.35, 47.15], [-5.27, -4.54, 45.75], [-6.34, -6.35, 45.05], [-7.4, -4.54, 44.37], [-6.31, -6.35, 42.89], [-7.38, -4.54, 42.21], [-5.25, -4.54, 41.53], [-7.38, -4.54, 40.07], [-5.25, -4.54, 39.38], [-6.32, -6.35, 38.7], [-5.24, -4.54, 37.24], [-6.31, -6.35, 36.56], [-7.38, -4.54, 35.88], [-6.19, -6.33, 34.41], [-7.42, -4.52, 33.69], [-5.25, -4.46, 32.87], [-1.68, -4.61, 31.57], [-4.95, -4.47, 30.86], [-6.18, -6.15, 31.04], [-4.29, -6.35, 48.6], [-8.41, -6.35, 47.84], [-3.18, -8.16, 47.15], [-8.47, -6.35, 45.75], [-3.14, -8.16, 45.05], [-4.2, -6.35, 44.37], [-3.11, -8.16, 42.89], [-4.18, -6.35, 42.21], [-8.45, -6.35, 41.53], [-4.18, -6.35, 40.07], [-8.45, -6.35, 39.38], [-3.12, -8.16, 38.7], [-8.44, -6.35, 37.24], [-3.11, -8.16, 36.56], [-4.18, -6.35, 35.88], [-3.1, -8.16, 34.4], [-4.08, -6.37, 33.78], [-8.32, -6.41, 33.16], [-3.76, -6.3, 31.46], [-8.15, -6.6, 30.92], [-3.12, -8.29, 29.8], [-1.09, -0.92, 48.6], [-5.21, -0.92, 47.84], [-6.38, -2.73, 47.15], [-5.27, -0.92, 45.75], [-6.34, -2.73, 45.05], [-1.0, -0.92, 44.37], [-6.31, -2.73, 42.89], [-0.98, -0.92, 42.21], [-5.25, -0.92, 41.53], [-0.98, -0.92, 40.07], [-5.25, -0.92, 39.38], [-6.32, -2.73, 38.7], [-5.24, -0.92, 37.24], [-6.31, -2.73, 36.56], [-0.98, -0.92, 35.88], [-6.25, -2.84, 34.49], [-1.03, -0.9, 33.76], [-5.51, -1.13, 33.01], [-1.16, -0.81, 31.41], [-5.5, -1.05, 30.96], [-6.3, -2.98, 30.53], [-7.49, -8.16, 48.6], [-5.21, -8.16, 47.84], [-3.18, -0.92, 47.15], [-5.27, -8.16, 45.75], [-3.14, -0.92, 45.05], [-7.4, -8.16, 44.37], [-3.11, -0.92, 42.89], [-7.38, -8.16, 42.21], [-5.25, -8.16, 41.53], [-7.38, -8.16, 40.07], [-5.25, -8.16, 39.38], [-3.12, -0.92, 38.7], [-5.24, -8.16, 37.24], [-3.11, -0.92, 36.56], [-7.38, -8.16, 35.88], [-3.17, -0.91, 34.34], [-7.26, -8.06, 33.78], [-5.2, -8.08, 32.97], [-7.57, -8.43, 31.69], [-5.0, -7.87, 30.85], [-6.33, -8.18, 29.44], [-4.29, -2.73, 48.6], [-2.01, -2.73, 47.84], [-3.18, -4.54, 47.15], [-2.07, -2.73, 45.75], [-3.14, -4.54, 45.05], [-4.2, -2.73, 44.37], [-3.11, -4.54, 42.89], [-4.18, -2.73, 42.21], [-2.05, -2.73, 41.53], [-4.18, -2.73, 40.07], [-2.04, -2.73, 39.38], [-3.12, -4.54, 38.7], [-2.04, -2.73, 37.24], [-3.11, -4.54, 36.56], [-4.18, -2.73, 35.88], [-3.13, -4.51, 34.34], [-4.29, -2.71, 33.76], [-1.84, -2.67, 33.04], [-3.96, -2.47, 31.57], [-1.98, -2.76, 30.9], [-3.34, -3.83, 29.62]], "relaxed_positions_A": [[-4.8, -2.5, 7.87], [-6.4, -3.44, 7.4], [-6.4, -4.52, 9.12], [-4.8, -1.1, 9.14], [-4.8, -2.26, 10.75], [-6.4, -3.4, 10.74], [-6.4, -4.53, 12.35], [-4.8, -1.13, 12.35], [-4.8, -2.26, 13.95], [-6.4, -3.4, 13.95], [-6.4, -4.53, 15.55], [-4.8, -1.13, 15.55], [-4.8, -2.26, 17.15], [-6.4, -3.4, 17.15], [-6.4, -4.53, 18.75], [-4.8, -1.13, 18.75], [-4.8, -2.26, 20.35], [-6.4, -3.4, 20.35], [-6.4, -4.53, 21.95], [-4.8, -1.13, 21.95], [-4.8, -2.26, 23.56], [-6.4, -3.39, 23.55], [-6.41, -4.54, 25.14], [-4.81, -1.13, 25.16], [-4.79, -2.26, 26.78], [-6.4, -3.35, 26.75], [-6.4, -4.74, 28.02], [-4.77, -1.13, 28.38], [-1.6, -2.5, 7.87], [-3.2, -3.44, 7.4], [-3.2, -4.52, 9.12], [-1.6, -1.1, 9.14], [-1.6, -2.26, 10.75], [-3.2, -3.4, 10.74], [-3.2, -4.53, 12.35], [-1.6, -1.13, 12.35], [-1.6, -2.26, 13.95], [-3.2, -3.4, 13.95], [-3.2, -4.53, 15.55], [-1.6, -1.13, 15.55], [-1.6, -2.26, 17.15], [-3.2, -3.4, 17.15], [-3.2, -4.53, 18.75], [-1.6, -1.13, 18.75], [-1.6, -2.26, 20.35], [-3.2, -3.4, 20.35], [-3.2, -4.53, 21.95], [-1.6, -1.13, 21.95], [-1.6, -2.26, 23.56], [-3.2, -3.39, 23.55], [-3.2, -4.51, 25.16], [-1.6, -1.12, 25.16], [-1.61, -2.24, 26.77], [-3.2, -3.37, 26.75], [-3.22, -4.51, 28.33], [-1.62, -1.2, 28.44], [-4.8, -7.02, 7.87], [-6.4, -7.97, 7.4], [-6.4, -9.05, 9.12], [-4.8, -5.63, 9.14], [-4.8, -6.79, 10.75], [-6.4, -7.93, 10.74], [-3.2, 0.0, 12.35], [-4.8, -5.66, 12.35], [-4.8, -6.79, 13.95], [-6.4, -7.92, 13.95], [-3.2, 0.0, 15.55], [-4.8, -5.66, 15.55], [-4.8, -6.79, 17.15], [-6.4, -7.92, 17.15], [-3.2, 0.0, 18.75], [-4.8, -5.66, 18.75], [-4.8, -6.79, 20.35], [-6.4, -7.92, 20.35], [-3.2, 0.0, 21.95], [-4.8, -5.66, 21.95], [-4.8, -6.79, 23.55], [-6.4, -7.92, 23.55], [-3.2, -0.01, 25.13], [-4.8, -5.65, 25.15], [-4.82, -6.83, 26.71], [-6.4, -7.94, 26.72], [-6.39, -9.03, 28.35], [-4.78, -5.71, 28.35], [-8.0, -7.02, 7.87], [-3.2, -7.97, 7.4], [-3.2, -9.05, 9.12], [-8.0, -5.63, 9.14], [-8.0, -6.79, 10.75], [-3.2, -7.93, 10.74], [0.0, 0.0, 12.35], [-8.0, -5.66, 12.35], [-8.0, -6.79, 13.95], [-3.2, -7.92, 13.95], [0.0, 0.0, 15.55], [-8.0, -5.66, 15.55], [-8.0, -6.79, 17.15], [-3.2, -7.92, 17.15], [0.0, 0.0, 18.75], [-8.0, -5.66, 18.75], [-8.0, -6.79, 20.35], [-3.2, -7.92, 20.35], [0.0, 0.0, 21.95], [-8.0, -5.66, 21.95], [-8.0, -6.79, 23.55], [-3.2, -7.92, 23.56], [-3.2, -9.05, 25.17], [-8.01, -5.66, 25.16], [-8.0, -6.82, 26.74], [-3.21, -7.93, 26.8], [-6.39, 0.0, 28.45], [-8.02, -5.67, 28.37], [-7.48, -4.54, 48.6], [-5.2, -4.54, 47.84], [-6.37, -6.36, 47.15], [-5.26, -4.54, 45.75], [-6.33, -6.35, 45.05], [-7.39, -4.54, 44.36], [-6.3, -6.35, 42.89], [-7.37, -4.54, 42.21], [-5.24, -4.54, 41.53], [-7.37, -4.54, 40.06], [-5.24, -4.54, 39.38], [-6.31, -6.35, 38.7], [-5.23, -4.54, 37.24], [-6.3, -6.35, 36.56], [-7.37, -4.54, 35.88], [-6.16, -6.33, 34.42], [-7.4, -4.51, 33.67], [-5.21, -4.47, 32.87], [-1.66, -4.62, 31.58], [-4.94, -4.47, 30.86], [-6.16, -6.16, 31.09], [-4.28, -6.35, 48.6], [-8.4, -6.35, 47.84], [-3.17, -8.17, 47.15], [-8.46, -6.35, 45.75], [-3.13, -8.17, 45.05], [-4.19, -6.35, 44.36], [-3.1, -8.16, 42.89], [-4.17, -6.35, 42.21], [-8.44, -6.35, 41.53], [-4.17, -6.35, 40.06], [-8.44, -6.35, 39.38], [-3.11, -8.16, 38.7], [-8.43, -6.35, 37.24], [-3.1, -8.16, 36.56], [-4.17, -6.35, 35.88], [-3.11, -8.18, 34.4], [-4.05, -6.35, 33.74], [-8.31, -6.38, 33.24], [-3.72, -6.31, 31.49], [-8.11, -6.62, 30.87], [-3.08, -8.28, 29.79], [-1.08, -0.92, 48.6], [-5.2, -0.92, 47.84], [-6.37, -2.73, 47.15], [-5.26, -0.92, 45.75], [-6.33, -2.73, 45.05], [-0.99, -0.92, 44.36], [-6.3, -2.73, 42.89], [-0.97, -0.92, 42.21], [-5.24, -0.92, 41.53], [-0.97, -0.92, 40.06], [-5.24, -0.92, 39.38], [-6.31, -2.73, 38.7], [-5.23, -0.92, 37.24], [-6.3, -2.73, 36.56], [-0.97, -0.92, 35.88], [-6.21, -2.9, 34.52], [-1.05, -0.85, 33.71], [-5.54, -1.18, 33.02], [-1.15, -0.79, 31.42], [-5.49, -1.06, 30.96], [-6.28, -2.99, 30.54], [-7.48, -8.17, 48.6], [-5.2, -8.16, 47.84], [-3.17, -0.92, 47.15], [-5.26, -8.16, 45.75], [-3.13, -0.92, 45.05], [-7.39, -8.16, 44.36], [-3.1, -0.92, 42.89], [-7.37, -8.16, 42.21], [-5.24, -8.16, 41.53], [-7.37, -8.16, 40.06], [-5.24, -8.16, 39.38], [-3.11, -0.92, 38.7], [-5.23, -8.16, 37.24], [-3.1, -0.92, 36.56], [-7.37, -8.16, 35.88], [-3.17, -0.9, 34.35], [-7.25, -8.04, 33.77], [-5.2, -8.07, 32.93], [-7.65, -8.42, 31.75], [-4.96, -7.86, 30.79], [-6.43, -8.17, 29.51], [-4.28, -2.73, 48.6], [-2.0, -2.73, 47.84], [-3.17, -4.54, 47.15], [-2.06, -2.73, 45.75], [-3.13, -4.54, 45.05], [-4.19, -2.73, 44.36], [-3.1, -4.54, 42.89], [-4.17, -2.73, 42.21], [-2.04, -2.73, 41.53], [-4.17, -2.73, 40.06], [-2.03, -2.73, 39.38], [-3.11, -4.54, 38.7], [-2.03, -2.73, 37.24], [-3.1, -4.54, 36.56], [-4.17, -2.73, 35.88], [-3.12, -4.5, 34.36], [-4.28, -2.72, 33.75], [-1.81, -2.66, 33.05], [-3.94, -2.47, 31.6], [-1.97, -2.77, 30.88], [-3.33, -3.84, 29.63]], "largest_force_eV_per_A": 0.097}, "notes_on_the_results": {"warnings": ["The joined cell has rearranged, moving an atom of O in HfO₂ by 1.9 Å, and another search could end elsewhere."]}, "run_times": ["structure search with the learned potential PET-MAD and D3 (217 atoms): 770 s on 16 vCPUs (AMD EPYC).", "r²SCAN+rVV10 potentials and edges of a bulk crystal in our DFT code, 2 runs (2 to 3 atoms): 6 to 7 s each on 16 vCPUs (Intel Xeon).", "HSE06 band edges of a bulk crystal in our DFT code, 2 runs (2 to 3 atoms): 7 to 8 s each on 16 vCPUs (Intel Xeon).", "r²SCAN+rVV10 relaxation of a slab in our DFT code, 3 runs (105 to 217 atoms): 52 to 1,256 s each on 16 vCPUs (AMD EPYC).", "r²SCAN+rVV10 single point of a slab in our DFT code, 3 runs (105 to 217 atoms): 54 to 415 s each on 16 vCPUs (AMD EPYC)."]}